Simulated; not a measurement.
{"reaction": "WOF4 + CH3 → WOF3 + CH3F", "what": "Abstraction in the gas: CH3 takes F from W.", "about": "One reaction of two uncharged molecules in the gas. The first is a precursor for atomic layer or chemical vapour deposition, a fragment of one or the product of its earlier exchanges, and the other a co-reactant, etchant, by-product or radical that it may meet. Such reactions run where doses overlap, and are only analogues of those on a surface. The reaction was listed by rule, so the same pair may react faster in another way, and its molecules may never have been made. Each is taken as a monomer, though some, such as BH3 and many of Al's, dimerise. Formulas show which atoms are joined, and no multiple bonds.", "method": {"program": "PySCF 2.15.1, in Gaussian basis sets with density fitting. Elements beyond Kr have scalar-relativistic core potentials, and lighter ones no relativity.", "search": "The learned potential OrbMol-v2 searched each molecule's shapes, conformers and spins. It sought the path from random guesses with the bonds half made, and by drawing the free molecules together, and followed each saddle down on both sides. Isomers of one complex are taken to interconvert freely.", "structures": "The lowest few forms of each molecule and the lowest path's saddles were relaxed in ωB97X-D3(BJ), in def2-TZVP with def2-SVP on C and H. So were that path's intermediates, and the reactants' complex and the deepest one where the potential binds them by over 34 kJ/mol, in one whole spin. That functional also gave the harmonic vibrations (by finite differences), the dipoles, the Mayer bond orders and the Hirshfeld charges, whose free atoms are spherical, spin-restricted Hartree–Fock ones.", "energies": "Single points on those structures in def2-TZVPD, with no counterpoise correction. ωB97M-V is the main method, and each molecule has the spin that is lowest in it. Open shells are unrestricted, and so is a singlet saddle, pair's complex or molecule with a partly filled d shell, where ωB97X-D3(BJ) finds that lower. Those states were tested for stability only in that functional, from which the others start. The d⁰ molecules of Cr, Ru and Os were tested too, unless a doubt says otherwise, but are taken as open shells only where all four functionals prefer that by 8 kJ/mol or more, since exact exchange favours it. Other singlet molecules are restricted and untested. r²SCAN has no exact exchange, and usually puts barriers too low. Spin–orbit coupling is left out, but for the levels of free O, OH and halogen atoms, which are from separate first-order PBE0 runs in our DFT code.", "CCSD(T)": "On restricted Hartree–Fock orbitals with a frozen core, in def2-TZVPP, plus MP2's change on going to def2-QZVPP. It isn't extrapolated to a complete basis. Transition metals' outer s and p shells, and the d shells of Ga to Br and In to I, are correlated in these valence bases with no counterpoise correction, which overbinds their saddles and complexes (by up to 26 kJ/mol, or 39%, in a few tests in MP2).", "thermal_terms": "Ideal gases at 1 bar, of rigid rotors with unscaled harmonic vibrations, each in one conformer. The entropy of modes under about 100 cm⁻¹ is damped by Grimme's formula. All the methods share these terms.", "rates": "Transition-state theory from the free reactants over each saddle, with Eckart's tunnelling. That is in series with their meeting, as hard spheres 5 Å across, and with the products' parting, by detailed balance with such a meeting (or for a single product, with its falling apart at kT/h). They're forward rates, in the limit of high pressure, with any complex in a steady state. An error of 10 kJ/mol changes one eightfold at 300 °C. The shared entropies' error can be tenfold too, and isn't in the spread."}, "known_errors": ["Against measurements on small molecules, ωB97M-V missed three of our five marks. Its reaction enthalpies are off by 7 kJ/mol on average (8%) in 27 cases with no transition metal, which passed, and by 20 (24%) in 14 with one, which missed. Its 16 rates of abstraction are off threefold on average, which passed. Its 12 other rates are off twentyfold, and their changes between like cases by 106%, which missed. The worst are its only two of transition metals: Ti(NMe2)4 with NH3 is ten million times too slow, for no known reason, and Fe(CO)4 with H2, which changes spin, 20,000 times too fast. Its 20 activation energies are off by 7 kJ/mol (42%), which missed. In that order CCSD(T), which lacks that Ti case, is off by 6%, 16%, elevenfold, eightfold and 21%. Four more cases have no calculated rate. Nearly all the rates are of silanes and germanes, and none is of Mo, W, Ru, Rh or Ir, nor of an exchange between centres, a silylation, an addition to an oxo or a transfer of O.", "In 47 random cases with a rate, most of them small, a separate search from other random starts gave one over ten times higher in 1 (2%), by 300,000 times, and over ten times lower in 2.", "DFT refines only the potential's lowest saddle for a stage, unless that fails. "], "molecules": {"WOF4": {"spin": "singlet", "reacting_bonds": ["W–F 1.85 Å, order 1.02"], "charges_e": ["W +1.01"], "dipole_D": 0.39, "symmetry_number": 4}, "CH3": {"spin": "doublet", "dipole_D": 0.0, "symmetry_number": 6}, "WOF3": {"spin": "doublet", "charges_e": ["W +0.91"], "dipole_D": 0.62, "symmetry_number": 1}, "CH3F": {"spin": "singlet", "reacting_bonds": ["C–F 1.39 Å, order 0.86"], "charges_e": ["C -0.01"], "dipole_D": 1.96, "symmetry_number": 3}}, "reaction_enthalpy_at_298_K_kJ_mol": {"ωB97M-V": 65.0, "PW6B95-D3(BJ)": 66.3, "PBE0-D3(BJ)": 72.4, "r²SCAN-D4": 110.8, "CCSD(T)": 84.1, "range": "45.8 kJ/mol, 57% of their mean size", "signs": "agree"}, "of_which_zero_point_kJ_mol": 15.7, "reaction_entropy_at_298_K_J_mol_K": 37.0, "ωB97M-V_reaction_free_energy_at_1_bar_kJ_mol": {"100 °C": 51.5, "200 °C": 48.8, "300 °C": 46.5, "400 °C": 44.5}, "paths": [{"whole_spin": "doublet", "tries": 264, "path": "The lowest found. A lower one may exist.", "stages": [{"saddle_between": "the reactants' complex and the products' complex, by descents in DFT", "imaginary_mode_cm-1": "1072i", "enthalpy_over_the_free_reactants_at_298_K_kJ_mol": {"ωB97M-V": 94.2, "PW6B95-D3(BJ)": 71.7, "PBE0-D3(BJ)": 78.9, "r²SCAN-D4": 72.0, "CCSD(T)": 116.1, "range": "44.4 kJ/mol, 51% of their mean size", "signs": "agree"}, "of_which_zero_point_kJ_mol": 11.4, "entropy_at_298_K_J_mol_K": -118.5, "parting": ["W–F 1.94 Å, order 0.69"], "forming": ["C–F 1.92 Å, order 0.26"], "other_bonds_between_the_two": ["W–C 3.41 Å, order 0.31"], "charge_on_the_first_reactants_atoms_e": -0.24, "spin_on_them": 0.56, "structure_Å": "W 0.00 0.00 0.00; F 1.85 -0.31 -0.13; F -1.30 1.18 -0.69; F -0.12 -1.01 -1.57; F 0.51 1.57 1.03; O -0.67 -0.97 1.19; C -0.62 3.10 1.27; H -1.48 2.61 1.72; H -0.71 3.44 0.24; H 0.08 3.62 1.93"}], "lowest_complexes_found": [{"what": "the reactants' complex", "enthalpy_over_the_free_reactants_at_298_K_kJ_mol": {"ωB97M-V": -26.3, "PW6B95-D3(BJ)": -28.1, "PBE0-D3(BJ)": -26.0, "r²SCAN-D4": -27.5, "range": "2.1 kJ/mol, 8% of their mean size", "signs": "agree"}, "entropy_at_298_K_J_mol_K": -111.7, "parting": ["W–F 1.86 Å, order 1.01"], "forming": ["C–F 2.99 Å, order 0.00"], "other_bonds_between_the_two": ["W–C 2.82 Å, order 0.28"], "charge_on_the_first_reactants_atoms_e": -0.13, "spin_on_them": 0.15}]}], "rates": {"°C": [100, 200, 300, 400], "log10_rate_constant_cm3_per_molecule_and_s": {"ωB97M-V": [-25.5, -22.8, -20.9, -19.6], "PW6B95-D3(BJ)": [-22.5, -20.3, -18.9, -17.9], "PBE0-D3(BJ)": [-23.5, -21.1, -19.6, -18.5], "r²SCAN-D4": [-23.2, -20.6, -19.1, -18.0], "CCSD(T)": [-28.6, -25.2, -22.9, -21.3], "range": [6.1, 4.9, 4.0, 3.4]}, "ωB97M-V_log10_chance_per_collision": [-16.3, -13.6, -11.8, -10.5], "ωB97M-V_limited_at_300_°C_by": "a saddle", "ωB97M-V_tunnelling_factor_at_the_highest_saddle": [2.2, 1.6, 1.4, 1.3]}, "doubts": ["An open 5d shell has strong spin–orbit coupling, which is left out, and can move these energies by tens of kJ/mol."], "run_times": ["search over shapes, conformers and spins, with the learned potential OrbMol-v2, 4 runs (4 to 6 atoms): 13 to 24 s each on 4 vCPUs (AMD EPYC, Intel Xeon).", "ωB97X-D3(BJ) relaxations and vibrations, and single points in four functionals, in PySCF (6 atoms): 185 s on 8 vCPUs (AMD EPYC).", "ωB97X-D3(BJ) relaxations and vibrations, and single points in four functionals, in PySCF, 2 runs (4 to 5 atoms): 17 to 24 s each on 4 vCPUs (AMD EPYC).", "ωB97X-D3(BJ) relaxations and vibrations, and single points in four functionals, in PySCF (5 atoms): 508 s on 16 vCPUs (AMD EPYC).", "search for a reaction's path, with the learned potential OrbMol-v2, 2 runs (10 atoms): 227 to 476 s each on 16 vCPUs (AMD EPYC).", "ωB97X-D3(BJ) saddle search and vibrations, and single points in four functionals, in PySCF (10 atoms): 1,564 s on 8 vCPUs (AMD EPYC).", "ωB97X-D3(BJ) relaxation of a complex, its vibrations, and single points in four functionals, in PySCF (10 atoms): 722 s on 8 vCPUs (AMD EPYC).", "CCSD(T) in a triple-zeta basis, and MP2 in that and a quadruple-zeta one, in PySCF (10 atoms): 5,130 s on 32 vCPUs (AMD EPYC).", "CCSD(T) in a triple-zeta basis, and MP2 in that and a quadruple-zeta one, in PySCF, 2 runs (5 to 6 atoms): 486 to 1,040 s each on 8 vCPUs (AMD EPYC).", "CCSD(T) in a triple-zeta basis, and MP2 in that and a quadruple-zeta one, in PySCF, 2 runs (4 to 5 atoms): 11 to 18 s each on 4 vCPUs (AMD EPYC)."]}